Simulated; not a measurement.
{"formula": "Sr4PdIr2O9", "space_group": "P1", "property": "Bader charges", "method": {"name": "r²SCAN, with Bader's analysis of the density", "program": "our DFT code", "known_error": "In our tests on over 100 crystals, our DFT code's and VASP's mean charges of an element differed by 0.01 e in the median, and by about 0.3 e at most, in perchlorates, where our DFT code's match a calculation with all the electrons."}, "notes": ["Sites are numbered by element in the order of the structure's list, and are given only where an element's atoms differ by 0.05 e or more.", "A Bader charge is not an oxidation state: in a salt it's usually smaller, and in an alloy it also counts how the atoms share the space.", "Our own script averages the atoms' charges, and gives any maximum of the density on a bond between two like atoms of a non-metal or metalloid to those atoms.", "The values leave out spin–orbit coupling."], "caution": "The crystal's structure or ground state is in some doubt; see the notes after the results.", "structure": {"cell": {"a": 8.038, "b": 9.713, "c": 9.787, "alpha": 60.62, "beta": 89.8, "gamma": 89.93}, "sites": [["Sr", "1a", 0, 0, 0], ["Sr", "1a", 0.0011, 0.7054, 0.6606], ["Sr", "1a", 0.0048, 0.3684, 0.3577], ["Sr", "1a", 0.2517, 0.0255, 0.3385], ["Sr", "1a", 0.254, 0.6938, 0.01], ["Sr", "1a", 0.255, 0.3758, 0.6565], ["Sr", "1a", 0.4979, 0.6691, 0.6742], ["Sr", "1a", 0.5085, 0.382, 0.3221], ["Sr", "1a", 0.5082, 0.0256, 0.0294], ["Sr", "1a", 0.7487, 0.0579, 0.3437], ["Sr", "1a", 0.7527, 0.339, 0.6929], ["Sr", "1a", 0.7559, 0.6895, 0.9882], ["Pd", "1a", 0.5178, 0.9609, 0.7348], ["Pd", "1a", 0.7523, 0.6973, 0.4078], ["Pd", "1a", 0.9884, 0.2929, 0.0753], ["Ir", "1a", 0.0999, 0.7009, 0.3276], ["Ir", "1a", 0.1688, 0.0405, 0.6618], ["Ir", "1a", 0.3381, 0.3642, 0.9958], ["Ir", "1a", 0.4058, 0.7027, 0.3266], ["Ir", "1a", 0.6436, 0.3625, 0.998], ["Ir", "1a", 0.8633, 0.0373, 0.6649], ["O", "1a", 0.0152, 0.8527, 0.8239], ["O", "1a", 0.0137, 0.0534, 0.4879], ["O", "1a", 0.0145, 0.1953, 0.6903], ["O", "1a", 0.182, 0.1956, 0.0184], ["O", "1a", 0.1811, 0.3816, 0.1427], ["O", "1a", 0.216, 0.523, 0.818], ["O", "1a", 0.2505, 0.7094, 0.4938], ["O", "1a", 0.2521, 0.8679, 0.1633], ["O", "1a", 0.2559, 0.5387, 0.3221], ["O", "1a", 0.2928, 0.2187, 0.5046], ["O", "1a", 0.3222, 0.0197, 0.83], ["O", "1a", 0.3273, 0.8945, 0.6429], ["O", "1a", 0.4902, 0.2008, 0.1833], ["O", "1a", 0.4929, 0.5398, 0.9806], ["O", "1a", 0.4932, 0.338, 0.8402], ["O", "1a", 0.5368, 0.7035, 0.1569], ["O", "1a", 0.5549, 0.538, 0.4922], ["O", "1a", 0.5602, 0.858, 0.3396], ["O", "1a", 0.7107, 0.8822, 0.6508], ["O", "1a", 0.713, 0.0129, 0.8412], ["O", "1a", 0.7337, 0.2195, 0.5043], ["O", "1a", 0.7738, 0.5233, 0.8198], ["O", "1a", 0.7931, 0.3779, 0.1537], ["O", "1a", 0.7947, 0.1857, 0.0225], ["O", "1a", 0.9434, 0.858, 0.3348], ["O", "1a", 0.95, 0.5412, 0.4973], ["O", "1a", 0.9724, 0.6909, 0.1613]], "relaxed_in": "r²SCAN", "starting_structure": "a guess, made by putting other elements into another crystal's structure, and relaxing or resizing it with learned potentials"}, "values": {"mean_charges_e": {"Sr": 1.63, "Pd": 0.74, "Ir": 1.62, "O": -1.16}, "charges_of_unlike_sites_e": {"Ir1": 1.62, "Ir2": 1.65, "Ir3": 1.64, "Ir4": 1.62, "Ir5": 1.59, "Ir6": 1.58, "O1": -1.2, "O2": -1.16, "O3": -1.17, "O4": -1.1, "O5": -1.09, "O6": -1.2, "O7": -1.17, "O8": -1.14, "O9": -1.13, "O10": -1.19, "O11": -1.11, "O12": -1.1, "O13": -1.22, "O14": -1.15, "O15": -1.18, "O16": -1.22, "O17": -1.16, "O18": -1.15, "O19": -1.13, "O20": -1.17, "O21": -1.25, "O22": -1.23, "O23": -1.15, "O24": -1.16, "O25": -1.13, "O26": -1.15, "O27": -1.24}, "mean_basin_volumes_Å3": {"Sr": 16.3, "Pd": 17.0, "Ir": 11.5, "O": 13.0}}, "ground_state": {"method": "r²SCAN", "program": "our DFT code", "energy_above_hull_meV_per_atom": 9, "magnetic_order": "none"}, "notes_on_the_results": {"notes": ["The remaining notes are on the crystal's structure and ground state.", "In our tests on compounds of Rh, Ir, Pd, Pt or Au with oxygen or a halogen, so narrow a gap in r²SCAN was typically 45 to 65% narrower than HSE06's, which may itself be too wide."]}, "run_times": {"this_property": ["Our DFT code, r²SCAN single point with Bader charges (48 atoms, 64 k-points): 90 s on 16 vCPUs (Intel Xeon)."]}}